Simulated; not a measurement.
{"series": "On the (110) face of a rutile difluoride, a metal atom takes 2 py", "what_changes": "the compound", "about": "These values are gathered from the members' own records, and the series may have further members that aren't given here. A pair of members is compared in the methods that have both. The methods disagree on it if two put it in opposite orders, each by more than any stated margin, and it's otherwise too close to tell if one is within that margin. Signs are counted likewise. A percentage is null where the mean size is within the margin. Agreement between methods doesn't show that they're right.", "quantities": [{"quantity": "the energy to take up the last ligand, in eV", "methods_and_checks": ["A model of a step in thermal atomic layer etching. Materials and reagents are varied systematically, so this pair needn't be a known or workable etch. Each value is the energy of its equation's right side less the left, so a large positive one is a very unfavourable step. What isn't in square brackets is a gas. Each gas is the one written molecule, though some would condense or form dimers, as those of Al and Ga do strongly. Plane-wave PAW DFT, with no zero-point terms. Learned potentials proposed the structures, r²SCAN+rVV10 converged them, and any other method is a single point on those. RPBE has no dispersion term, so can put a state that dispersion binds, as it does a large adsorbed molecule, far too high. This sort of step hasn't been checked against measurements on surfaces. With two or more ligands on the atom, one search alone can miss a far lower form. "], "members": [{"member": "MgF₂", "note": "One of its states wasn't found as a sound minimum, though it may have one."}, {"member": "NiF₂", "note": "[Ni with 1 py] + pyridine → [Ni with 2 py]. py is pyridine. By DFT, the surface with 2 py on its Ni atom is metastable by about 1.4 eV. HSE06-D3(BJ) and rev-vdW-DF2 are less sure here. Its own record lists a doubt.", "r²SCAN+rVV10": -0.43, "HSE06-D3(BJ)": -0.37, "rev-vdW-DF2": -0.5, "RPBE": 0.34, "ωB97M-V": -0.46}, {"member": "ZnF₂", "note": "[Zn with 1 py] + pyridine → [Zn with 2 py]. py is pyridine. By a learned potential, the surface with 2 py on its Zn atom is metastable by about 0.8 eV.", "r²SCAN+rVV10": -0.59, "HSE06-D3(BJ)": -0.56, "rev-vdW-DF2": -0.59, "RPBE": 0.21, "ωB97M-V": -0.68}], "agreement": {"margin": 0.03, "all methods but RPBE": {"on_each_member's_sign": {"agree": 2, "disagree": 0}, "on_each_pair's_order": {"agree": 1, "disagree": 0}}, "all methods": {"on_each_member's_sign": {"agree": 0, "disagree": 2}, "on_each_pair's_order": {"agree": 1, "disagree": 0}}, "HSE06-D3(BJ) against r²SCAN+rVV10": {"on_each_member's_sign": {"agree": 2, "disagree": 0}, "on_each_pair's_order": {"agree": 1, "disagree": 0}, "mean_difference": 0.045, "mean_absolute_difference_as_percent_of_the_mean_size": 8.8, "mean_absolute_difference_in_changes_between_members_as_percent_of_their_mean_size": 18.8}, "rev-vdW-DF2 against r²SCAN+rVV10": {"on_each_member's_sign": {"agree": 2, "disagree": 0}, "on_each_pair's_order": {"agree": 1, "disagree": 0}, "mean_difference": -0.035, "mean_absolute_difference_as_percent_of_the_mean_size": 6.9, "mean_absolute_difference_in_changes_between_members_as_percent_of_their_mean_size": 43.8}, "ωB97M-V against r²SCAN+rVV10": {"on_each_member's_sign": {"agree": 2, "disagree": 0}, "on_each_pair's_order": {"agree": 1, "disagree": 0}, "mean_difference": -0.06, "mean_absolute_difference_as_percent_of_the_mean_size": 11.8, "mean_absolute_difference_in_changes_between_members_as_percent_of_their_mean_size": 37.5}, "RPBE against r²SCAN+rVV10": {"on_each_member's_sign": {"agree": 0, "disagree": 2}, "on_each_pair's_order": {"agree": 1, "disagree": 0}, "mean_difference": 0.785, "mean_absolute_difference_as_percent_of_the_mean_size": 153.9, "mean_absolute_difference_in_changes_between_members_as_percent_of_their_mean_size": 18.7}}}, {"quantity": "the energy for the atom to leave with its ligands, in eV", "methods_and_checks": ["A model of a step in thermal atomic layer etching. Materials and reagents are varied systematically, so this pair needn't be a known or workable etch. Each value is the energy of its equation's right side less the left, so a large positive one is a very unfavourable step. What isn't in square brackets is a gas. Each gas is the one written molecule, though some would condense or form dimers, as those of Al and Ga do strongly. Plane-wave PAW DFT, with no zero-point terms. Learned potentials proposed the structures, r²SCAN+rVV10 converged them, and any other method is a single point on those. RPBE has no dispersion term, so can put a state that dispersion binds, as it does a large adsorbed molecule, far too high. This sort of step hasn't been checked against measurements on surfaces. With two or more ligands on the atom, one search alone can miss a far lower form. "], "members": [{"member": "MgF₂", "note": "One of its states wasn't found as a sound minimum, though it may have one."}, {"member": "NiF₂", "note": "[Ni with 2 py] → [vacancy] + NiF₂(py)₂. In r²SCAN+rVV10 another spin of NiF₂(py)₂ lies within 0.3 eV, which the other methods didn't calculate and may prefer. The Ni ion's spin changes, on which methods differ much. By DFT, the surface with 2 py on its Ni atom is metastable by about 1.4 eV. In r²SCAN+rVV10 the vacancy can heal by 0.9 eV. HSE06-D3(BJ) and rev-vdW-DF2 are less sure here. Its own record lists a doubt.", "r²SCAN+rVV10": 5.0, "HSE06-D3(BJ)": 4.74, "rev-vdW-DF2": 3.35, "RPBE": 1.28, "ωB97M-V": 5.26}, {"member": "ZnF₂", "note": "[Zn with 2 py] → [vacancy] + ZnF₂(py)₂. By a learned potential, the surface with 2 py on its Zn atom is metastable by about 0.8 eV. In r²SCAN+rVV10 the vacancy can heal by 0.7 eV.", "r²SCAN+rVV10": 4.18, "HSE06-D3(BJ)": 3.73, "rev-vdW-DF2": 3.36, "RPBE": 1.08, "ωB97M-V": 4.13}], "agreement": {"margin": 0.03, "all methods but RPBE": {"on_each_member's_sign": {"agree": 2, "disagree": 0}, "on_each_pair's_order": {"agree": 0, "disagree": 0, "too_close_to_tell": 1}}, "all methods": {"on_each_member's_sign": {"agree": 2, "disagree": 0}, "on_each_pair's_order": {"agree": 0, "disagree": 0, "too_close_to_tell": 1}}, "HSE06-D3(BJ) against r²SCAN+rVV10": {"on_each_member's_sign": {"agree": 2, "disagree": 0}, "on_each_pair's_order": {"agree": 1, "disagree": 0}, "mean_difference": -0.355, "mean_absolute_difference_as_percent_of_the_mean_size": 7.7, "mean_absolute_difference_in_changes_between_members_as_percent_of_their_mean_size": 23.2}, "rev-vdW-DF2 against r²SCAN+rVV10": {"on_each_member's_sign": {"agree": 2, "disagree": 0}, "on_each_pair's_order": {"agree": 0, "disagree": 0, "too_close_to_tell": 1}, "mean_difference": -1.23, "mean_absolute_difference_as_percent_of_the_mean_size": 26.9, "mean_absolute_difference_in_changes_between_members_as_percent_of_their_mean_size": 101.2}, "ωB97M-V against r²SCAN+rVV10": {"on_each_member's_sign": {"agree": 2, "disagree": 0}, "on_each_pair's_order": {"agree": 1, "disagree": 0}, "mean_difference": 0.105, "mean_absolute_difference_as_percent_of_the_mean_size": 3.4, "mean_absolute_difference_in_changes_between_members_as_percent_of_their_mean_size": 37.8}, "RPBE against r²SCAN+rVV10": {"on_each_member's_sign": {"agree": 2, "disagree": 0}, "on_each_pair's_order": {"agree": 1, "disagree": 0}, "mean_difference": -3.41, "mean_absolute_difference_as_percent_of_the_mean_size": 74.3, "mean_absolute_difference_in_changes_between_members_as_percent_of_their_mean_size": 75.6}}}, {"quantity": "the energy of the whole removal from this site, in eV", "methods_and_checks": ["A model of a step in thermal atomic layer etching. Materials and reagents are varied systematically, so this pair needn't be a known or workable etch. Each value is the energy of its equation's right side less the left, so a large positive one is a very unfavourable step. What isn't in square brackets is a gas. Each gas is the one written molecule, though some would condense or form dimers, as those of Al and Ga do strongly. Plane-wave PAW DFT, with no zero-point terms. Learned potentials proposed the structures, r²SCAN+rVV10 converged them, and any other method is a single point on those. RPBE has no dispersion term, so can put a state that dispersion binds, as it does a large adsorbed molecule, far too high. This sort of step hasn't been checked against measurements on surfaces. With two or more ligands on the atom, one search alone can miss a far lower form. "], "members": [{"member": "MgF₂", "note": "[surface] + 2 pyridine → [vacancy] + MgF₂(py)₂. In r²SCAN+rVV10 the vacancy can heal by 1.0 eV.", "r²SCAN+rVV10": 3.57, "HSE06-D3(BJ)": 3.39, "rev-vdW-DF2": 3.03, "RPBE": 2.46, "ωB97M-V": 3.41}, {"member": "NiF₂", "note": "[surface] + 2 pyridine → [vacancy] + NiF₂(py)₂. In r²SCAN+rVV10 another spin of NiF₂(py)₂ lies within 0.3 eV, which the other methods didn't calculate and may prefer. The Ni ion's spin changes, on which methods differ much. In r²SCAN+rVV10 the vacancy can heal by 0.9 eV. HSE06-D3(BJ) and rev-vdW-DF2 are less sure here. Its own record lists a doubt.", "r²SCAN+rVV10": 2.56, "HSE06-D3(BJ)": 2.55, "rev-vdW-DF2": 1.0, "RPBE": 0.67, "ωB97M-V": 2.89}, {"member": "ZnF₂", "note": "[surface] + 2 pyridine → [vacancy] + ZnF₂(py)₂. In r²SCAN+rVV10 the vacancy can heal by 0.7 eV.", "r²SCAN+rVV10": 1.84, "HSE06-D3(BJ)": 1.55, "rev-vdW-DF2": 1.22, "RPBE": 0.56, "ωB97M-V": 1.77}], "agreement": {"margin": 0.03, "all methods but RPBE": {"on_each_member's_sign": {"agree": 3, "disagree": 0}, "on_each_pair's_order": {"agree": 2, "disagree": 1}}, "all methods": {"on_each_member's_sign": {"agree": 3, "disagree": 0}, "on_each_pair's_order": {"agree": 2, "disagree": 1}}, "HSE06-D3(BJ) against r²SCAN+rVV10": {"on_each_member's_sign": {"agree": 3, "disagree": 0}, "on_each_pair's_order": {"agree": 3, "disagree": 0}, "mean_difference": -0.16, "mean_absolute_difference_as_percent_of_the_mean_size": 6.0, "mean_absolute_difference_in_changes_between_members_as_percent_of_their_mean_size": 16.2}, "rev-vdW-DF2 against r²SCAN+rVV10": {"on_each_member's_sign": {"agree": 3, "disagree": 0}, "on_each_pair's_order": {"agree": 2, "disagree": 1}, "mean_difference": -0.907, "mean_absolute_difference_as_percent_of_the_mean_size": 34.1, "mean_absolute_difference_in_changes_between_members_as_percent_of_their_mean_size": 59.0}, "ωB97M-V against r²SCAN+rVV10": {"on_each_member's_sign": {"agree": 3, "disagree": 0}, "on_each_pair's_order": {"agree": 3, "disagree": 0}, "mean_difference": 0.0333, "mean_absolute_difference_as_percent_of_the_mean_size": 7.0, "mean_absolute_difference_in_changes_between_members_as_percent_of_their_mean_size": 28.3}, "RPBE against r²SCAN+rVV10": {"on_each_member's_sign": {"agree": 3, "disagree": 0}, "on_each_pair's_order": {"agree": 3, "disagree": 0}, "mean_difference": -1.43, "mean_absolute_difference_as_percent_of_the_mean_size": 53.7, "mean_absolute_difference_in_changes_between_members_as_percent_of_their_mean_size": 45.1}}}, {"quantity": "the energy of the whole removal from the bulk crystal, in eV", "methods_and_checks": ["A model of a step in thermal atomic layer etching. Materials and reagents are varied systematically, so this pair needn't be a known or workable etch. Each value is the energy of its equation's right side less the left, so a large positive one is a very unfavourable step. What isn't in square brackets is a gas. Each gas is the one written molecule, though some would condense or form dimers, as those of Al and Ga do strongly. Plane-wave PAW DFT, with no zero-point terms. Learned potentials proposed the structures, r²SCAN+rVV10 converged them, and any other method is a single point on those. RPBE has no dispersion term, so can put a state that dispersion binds, as it does a large adsorbed molecule, far too high. This sort of step hasn't been checked against measurements on surfaces. With two or more ligands on the atom, one search alone can miss a far lower form. "], "members": [{"member": "MgF₂", "note": "[Mg's share of the crystal] + 2 pyridine → MgF₂(py)₂.", "r²SCAN+rVV10": 1.73, "HSE06-D3(BJ)": 1.68, "rev-vdW-DF2": 1.42, "RPBE": 1.13, "ωB97M-V": 1.63}, {"member": "NiF₂", "note": "[Ni's share of the crystal] + 2 pyridine → NiF₂(py)₂. In r²SCAN+rVV10 another spin of NiF₂(py)₂ lies within 0.3 eV, which the other methods didn't calculate and may prefer. The Ni ion's spin changes, on which methods differ much. Its own record lists a doubt.", "r²SCAN+rVV10": 0.6, "HSE06-D3(BJ)": 0.73, "rev-vdW-DF2": -0.52, "RPBE": -0.42, "ωB97M-V": 0.9}, {"member": "ZnF₂", "note": "[Zn's share of the crystal] + 2 pyridine → ZnF₂(py)₂.", "r²SCAN+rVV10": 0.66, "HSE06-D3(BJ)": 0.54, "rev-vdW-DF2": 0.3, "RPBE": 0.01, "ωB97M-V": 0.64}], "agreement": {"margin": 0.03, "all methods but RPBE": {"on_each_member's_sign": {"agree": 2, "disagree": 1}, "on_each_pair's_order": {"agree": 2, "disagree": 1}}, "all methods": {"on_each_member's_sign": {"agree": 1, "disagree": 1, "too_close_to_tell": 1}, "on_each_pair's_order": {"agree": 2, "disagree": 1}}, "HSE06-D3(BJ) against r²SCAN+rVV10": {"on_each_member's_sign": {"agree": 3, "disagree": 0}, "on_each_pair's_order": {"agree": 2, "disagree": 1}, "mean_difference": -0.0133, "mean_absolute_difference_as_percent_of_the_mean_size": 10.0, "mean_absolute_difference_in_changes_between_members_as_percent_of_their_mean_size": 22.1}, "rev-vdW-DF2 against r²SCAN+rVV10": {"on_each_member's_sign": {"agree": 2, "disagree": 1}, "on_each_pair's_order": {"agree": 3, "disagree": 0}, "mean_difference": -0.597, "mean_absolute_difference_as_percent_of_the_mean_size": 59.9, "mean_absolute_difference_in_changes_between_members_as_percent_of_their_mean_size": 71.7}, "ωB97M-V against r²SCAN+rVV10": {"on_each_member's_sign": {"agree": 3, "disagree": 0}, "on_each_pair's_order": {"agree": 2, "disagree": 1}, "mean_difference": 0.06, "mean_absolute_difference_as_percent_of_the_mean_size": 14.0, "mean_absolute_difference_in_changes_between_members_as_percent_of_their_mean_size": 35.4}, "RPBE against r²SCAN+rVV10": {"on_each_member's_sign": {"agree": 1, "disagree": 1, "too_close_to_tell": 1}, "on_each_pair's_order": {"agree": 3, "disagree": 0}, "mean_difference": -0.757, "mean_absolute_difference_as_percent_of_the_mean_size": 75.9, "mean_absolute_difference_in_changes_between_members_as_percent_of_their_mean_size": 37.2}}}]}